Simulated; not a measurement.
{"property": "nucleation of a metal on a surface: a small cluster, flat against heaped", "metal": "Cu", "atoms": 3, "substrate": "W(110)", "series": ["Cu clusters on W(110), by the number of atoms", "Clusters of 3 atoms on W(110), by the metal", "Clusters of 3 Cu atoms, by the substrate"], "slab": "The slab was cut from the bulk crystal, and its lowest 48 atoms are held. Its cell has 96 atoms.", "method": "Plane-wave PAW DFT, with a dipole correction, a 3×3 k-mesh and 0.15 eV of Gaussian smearing, from which the energies are extrapolated to none. r²SCAN+rVV10 (cutoff 450 eV) chose the structures. RPBE (420 eV) and PBEsol (420 eV) relaxed those again wherever they give a value, with no wider search. Each of these has its own lattice constant. In the DFT code each final energy had a search for lower electronic states with collinear spins, which doesn't try every magnetic order. There is no spin–orbit, zero-point or thermal term, and no vibrations were calculated. The free atom is in each method's lowest state, which needn't be the real atom's.", "search": "The learned potentials PET-MAD-S v1.6.0 and PET-OMat-S v1.0.0 (with D3) relaxed 200 random, grown and altered starts, and any that split or came within 4.3 Å of its periodic image was dropped. r²SCAN+rVV10 at 450 eV on a 2×2 k-mesh shifted off Γ began to relax 9 of their low structures, and went on with 6, of which 3 had the full settings. A potential also chose some of the relaxations' steps, but every structure here ends on DFT's own forces (at most 0.06 eV/Å, or 0.08 in the other relaxed methods).", "definitions": "A cluster is heaped if an atom sits on top of others, or stands over 1.2 Å above one and clearly further from the slab, so an upright one counts. Any other is called flat, and can be tilted, puckered or even three-dimensional. Either may be a saddle. One under which a bond of the slab has parted counts apart, as reacted. Reactions, alloying and defects weren't searched for. But for their difference, the energies are of the lower of flat and heaped, and a positive binding is a gain.", "known_errors": "This method missed our own marks against measurements. In r²SCAN+rVV10, dimers' binding on metals had a median error of 47% (0.09 eV; always guessing the measured median gives 34%), too strong in 6 of 14, with the right sign in 10 of 11 changes over 0.1 eV. Lone atoms' binding, nearly all on metals, had a median error of 26% (0.53 eV; always guessing the measured median gives 15%), too strong in 21 of 26, with the right sign in 48 of 62 changes over 0.1 eV. Whether the flat cluster of six is the lower gave the observed wetting in 50 of 59 pairs, and wrongly said 'wets' in 9 and 'does not wet' in 0, while guessing that metals alone are wetted gets 50. No nitride, silica or passivated face was among these. A search of twice the effort from another seed, on 25 random pairs of this sort, ended over 0.1 eV lower for 8 of 129 structures and as much higher for 1 (by at most 1.2 eV, or 11% of that one's binding against free atoms). It found 6 forms that the first hadn't, and missed 3. With a denser mesh (and a metal one layer thicker) or a wider sheet, the binding per atom of 12 clusters of four against free atoms moved by at most 0.09 eV (2%). Heaped less flat moved by at most 0.11 eV (10% of its mean size), but for one case whose new search missed the lowest heap, by 2.0 eV.", "energies_eV": {"heaped less flat, for the whole cluster (positive if flat is lower)": {"r²SCAN+rVV10": 1.73, "RPBE": 1.35, "PBEsol": 1.68}, "binding per atom, against lone adatoms": {"r²SCAN+rVV10": 0.16, "RPBE": 0.1, "PBEsol": 0.16}, "binding of the last atom, against a lone adatom": {"r²SCAN+rVV10": 0.26, "RPBE": 0.17, "PBEsol": 0.26}, "energy per atom over the bulk metal": {"r²SCAN+rVV10": 0.05, "RPBE": -0.13, "PBEsol": 0.04}, "binding per atom, against free atoms": {"r²SCAN+rVV10": 4.09, "RPBE": 3.17, "PBEsol": 4.04}}, "agreement_on_the_sign": {"heaped less flat, for the whole cluster (positive if flat is lower)": "all 3 methods agree", "binding per atom, against lone adatoms": "all 3 methods agree"}, "structures_in_r²SCAN+rVV10": {"surface_cell_ang": [[10.95, -7.74], [7.3, 10.33]], "flat": {"shape": "a line", "raised_atoms": 0, "distances_between_neighbours_ang": [2.52, 2.52], "each_atom's_nearest_in_the_slab_ang": ["W 2.49, W 2.54, W 2.71", "W 2.51, W 2.51", "W 2.49, W 2.54, W 2.71"], "heights_over_the_clean_slab's_highest_atom_but_H_ang": [1.9, 1.92, 1.9], "largest_move_of_a_slab_atom_but_H_ang": 0.09, "bader_charge_e": -0.71, "atoms'_Hirshfeld_moments_muB": [0.0, 0.0, 0.0], "moment_of_the_cell_muB": 0.0, "work_function_eV": 4.69, "binding_within_the_cluster_lifted_off_and_frozen_eV": 3.12, "binding_of_that_frozen_cluster_to_the_slab_eV": 9.15, "distance_to_its_periodic_image_ang": 10.0, "atoms_from_its_middle_ang": ["Cu 0.70 -2.42 -0.01", "Cu 0.00 0.00 0.01", "Cu -0.70 2.42 -0.01"], "nearest_slab_atoms_ang": ["W 1.86 -1.23 -1.86", "W -1.86 1.24 -1.86", "W 0.96 1.36 -1.87", "W -0.96 -1.36 -1.87", "W -0.02 -3.94 -1.91", "W 0.02 3.94 -1.91", "W 2.71 -3.86 -1.87", "W -2.72 3.86 -1.87"]}, "heaped": {"shape": "planar", "raised_atoms": 1, "distances_between_neighbours_ang": [2.31, 2.31, 2.56], "each_atom's_nearest_in_the_slab_ang": ["W 2.51, W 2.54, W 2.85", "W 2.51, W 2.54, W 2.84", "W 4.07"], "heights_over_the_clean_slab's_highest_atom_but_H_ang": [1.92, 1.92, 3.85], "largest_move_of_a_slab_atom_but_H_ang": 0.08, "bader_charge_e": -0.47, "atoms'_Hirshfeld_moments_muB": [0.0, 0.0, 0.0], "moment_of_the_cell_muB": 0.0, "work_function_eV": 4.61, "binding_within_the_cluster_lifted_off_and_frozen_eV": 3.91, "binding_of_that_frozen_cluster_to_the_slab_eV": 6.63, "distance_to_its_periodic_image_ang": 11.3, "atoms_from_its_middle_ang": ["Cu 1.28 0.06 -0.64", "Cu -1.28 -0.06 -0.64", "Cu 0.00 0.00 1.29"], "nearest_slab_atoms_ang": ["W 0.42 -1.35 -2.53", "W -0.42 1.35 -2.53", "W 2.33 1.34 -2.56", "W -2.33 -1.34 -2.56", "W 3.17 -1.27 -2.52", "W -3.17 1.27 -2.52"]}}, "lone_adatom": {"binding_against_the_free_atom_eV": {"r²SCAN+rVV10": 3.93, "RPBE": 3.07, "PBEsol": 3.88}, "in_r²SCAN+rVV10": {"each_atom's_nearest_in_the_slab_ang": ["W 2.49, W 2.49, W 2.87"], "heights_over_the_clean_slab's_highest_atom_but_H_ang": [1.89], "largest_move_of_a_slab_atom_but_H_ang": 0.05, "bader_charge_e": -0.23, "atoms'_Hirshfeld_moments_muB": [0.0], "moment_of_the_cell_muB": 0.0, "work_function_eV": 4.82}}, "free_atom's_unpaired_electrons": {"r²SCAN+rVV10": 1.0, "RPBE": 1.0, "PBEsol": 1.0}, "bulk_metal_cohesive_energy_eV": {"r²SCAN+rVV10": 4.14, "RPBE": 3.04, "PBEsol": 4.08}, "clean_slab_in_r²SCAN+rVV10": {"work_function_eV": 4.98}, "other_runs": "Those of the lone adatom, the clean slab and the other references are in this pair's record of two atoms, and each smaller cluster's in its own.", "run_times": ["search for a cluster's structures on the learned potential PET-MAD-S v1.6.0 (99 atoms): 391 s on 8 vCPUs (AMD EPYC).", "search for a cluster's structures on the learned potential PET-OMat-S v1.0.0 (99 atoms): 201 s on 8 vCPUs (AMD EPYC).", "r²SCAN+rVV10 points of a first look at a cluster (first steps chosen on PET-MAD-S v1.6.0, corrected to them), in the DFT code, 5 runs (99 atoms): 132 to 153 s each on 8 vCPUs (AMD EPYC).", "r²SCAN+rVV10 points of a first look at a cluster (first steps chosen on PET-OMat-S v1.0.0, corrected to them), in the DFT code, 4 runs (99 atoms): 145 to 159 s each on 8 vCPUs (AMD EPYC).", "r²SCAN+rVV10 points that relax a cluster (first steps chosen on PET-OMat-S v1.0.0, corrected to them), in the DFT code, 2 runs (99 atoms): 376 to 465 s each on 8 vCPUs (AMD EPYC).", "r²SCAN+rVV10 points that relax a cluster, with the search for lower states (first steps chosen on PET-OMat-S v1.0.0, corrected to them), in the DFT code (99 atoms): 417 s on 32 vCPUs (AMD EPYC).", "r²SCAN+rVV10 points that relax a cluster, with the search for lower states (first steps chosen on PET-MAD-S v1.6.0, corrected to them), in the DFT code, 2 runs (99 atoms): 399 to 440 s each on 32 vCPUs (AMD EPYC).", "RPBE points that relax a cluster, with the search for lower states (first steps chosen on PET-MAD-S v1.6.0, corrected to them), in the DFT code, 2 runs (99 atoms): 205 to 267 s each on 32 vCPUs (AMD EPYC).", "PBEsol points that relax a cluster, with the search for lower states (first steps chosen on PET-MAD-S v1.6.0, corrected to them), in the DFT code, 2 runs (99 atoms): 153 to 179 s each on 32 vCPUs (AMD EPYC).", "r²SCAN+rVV10 single points of a cluster lifted off its slab, with the search for lower states, in the DFT code, 2 runs (3 atoms): 33 to 39 s each on 8 vCPUs (AMD EPYC)."]}